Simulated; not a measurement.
{"material": "P6₃/mmc Ti(10-11) on R-3m MgB₉N(0001)", "family": "metals on semiconductors and insulators", "design": {"substrate": "MgB9N", "film": "Ti", "fit": 1}, "method": "One abrupt interface between two stoichiometric slabs in vacuum, at 0 K, with the film strained to the substrate. Indices are on the axes of each space group's standard setting. Each crystal was relaxed beforehand in r²SCAN+rVV10 in VASP. The learned potential PET-MAD ranked its faces and endings, and with D3 chose the arrangement, and but for magnetic metals and some other magnets set the film's thinning and inner displacements and each slab's far face, which DFT holds as they are. r²SCAN+rVV10 in our DFT code (PAW, 480 eV, dipole correction) relaxed up to 6 Å on each side of the interface, and the same atoms of each slab alone, for up to three pairs of endings. The values are those of the pair with the highest work of separation less the cost of its two cuts, which is the potential's less what the bare slabs gain in DFT. Band edges are those of the unstrained bulk crystals in HSE06, plus any spin–orbit shift from r²SCAN in VASP, lined up by the atoms' potentials in each slab's middle, and followed to the interface along any field there.", "check_against_measurements": {"summary": "The barriers were compared with published measurements on 249 pairs, whatever face was measured and with a pair's two barriers related by its measured gap, and were 0.45 eV off for electrons and 0.53 for holes (root mean square), with the largest misses on wide gaps. Their differences between two substrates under one metal beat predicting none, though for electrons only narrowly without the gaps of over 5 eV, but those between two metals on one substrate didn't: they were 0.44 eV off against 0.38, though 70% of those measured at 0.2 eV or more had the right sign. The works were compared with those of 62 pairs, mostly from liquid drops on ceramics or glass and then raised by 28% (the median by which the solid metals' calculated surface energies exceed their liquids' measured surface tensions), and were 0.76 J/m² too high on average, most of all on nitrides, SiC and diamond, and their differences were worse than predicting none (1.04 against 0.54 J/m²). The dipole is unchecked. Where two metals' barriers were calculated to differ by 0.65 eV or more, the measured difference was typically a third of that, so a ranking of metals is the calculation's, and may not hold in real contacts. The 25 electron barriers that were calculated at 0.6 eV or less, with 1.5 eV or more for holes, were 0.5 eV too low on average. About a fifth of the library was added after this comparison: most of its magnets, ordered alloys and semimetals, every crystal of over 24 atoms, and those with Pr, Nd or a noble gas. Eleven electron barriers with those metals, seven of them Cr's, were then 0.77 eV off, or 0.43 without Cr on BN, which was 2.2 eV too low. Three more were stopped unfinished.", "properties": {"electron barrier": {"bar": "missed, with an error in a change of substrate of 0.63 eV, against a bar of 0.40 and 1.31 for predicting no change", "least_change_taken_as_resolved": "0.65 eV"}, "hole barrier": {"bar": "missed, with an error in a change of substrate of 0.80 eV, against a bar of 0.40 and 1.71 for predicting no change", "least_change_taken_as_resolved": "0.8 eV"}}, "failed": {"a barrier's change between two metals on one substrate": "an error of 0.44 eV, against a bar of 0.40 and 0.38 for predicting no change", "work of separation": "an error in a change of 1.04 J/m², against a bar of 0.45 and 0.54 for predicting no change"}}, "known_limit": "Against measurements of liquid metals on crystals with a gap, this method's works of separation did worse than predicting no change. They are those of ideal, clean faces, and can be many times the measured ones, above all on diamond, SiC and nitrides. Our DFT code often warns that a k-mesh, which is shifted off Γ, lacks the crystal's symmetry. For 107 bulk crystals with that warning, the HSE06 gaps were within 0.1 eV of VASP's. Its effect on the slabs is untested.", "warnings": ["Nothing tests how far the two crystals would react in time, or whether this interface could be grown. Other faces, endings or oxygen contents can give very different values."], "caution": "Some of these results are doubtful; see the notes after them.", "substrate": {"formula": "MgB9N", "space_group": "R-3m", "lattice_lengths_A": [5.476, 5.476, 19.963], "face": "(0001)", "cells_in_the_ending": 1, "outer_planes_before_relaxing": "MgB₃, B₃ at 1.4 Å, N at 2.1 Å, B₃ at 2.4 Å", "on_the_relaxed_bare_face": "each element's outermost atom lies at a depth of 0.0 Å for B, 0.1 Å for Mg and 2.1 Å for N", "hse06_gap_eV": 2.35, "r2scan_rvv10_gap_without_spin_orbit_coupling_eV": 1.86, "spin_orbit_coupling_included": false, "bare_ionisation_energy_eV": 5.37, "bare_electron_affinity_eV": 3.02}, "film": {"formula": "Ti", "space_group": "P6_3/mmc", "lattice_lengths_A": [2.93, 2.93, 4.638], "face": "(10-11)", "cells_in_the_ending": 1, "outer_planes_before_relaxing": "Ti, Ti at 0.4 Å, Ti at 2.2 Å, Ti at 2.6 Å", "note": "The lattice lengths are the unstrained crystal's, and the bare levels the strained film's.", "bare_work_function_eV": 4.11}, "fit": "5 cells of Ti(10-11) on 3 of MgB₉N(0001), with [11-2-3] along [1-210], in 77.9 Å² and 258 atoms; the film is strained by +4.5% and −3.8% in the plane and −0.6% along its normal", "values": {"electron_barrier_eV": 0.84, "hole_barrier_eV": 1.52, "work_of_separation_J_per_m2": 4.2, "shortest_distance_across_A": 2.18, "interface_dipole_eV": 0.26}, "standard_errors": {"electron_barrier_eV": 0.07, "hole_barrier_eV": 0.07, "interface_dipole_eV": 0.07}, "definitions": {"electron_barrier_eV": "The substrate's conduction edge less the Fermi level.", "hole_barrier_eV": "The Fermi level less the substrate's valence edge.", "work_of_separation_J_per_m2": "The energy to part the interface into two relaxed slabs, with the film still strained.", "shortest_distance_across_A": "The shortest distance between an atom of the substrate and one of the film.", "interface_dipole_eV": "How far joining raises the film's levels against the substrate's, from where a common vacuum level puts them.", "standard_errors": "Rough allowances for tied endings, a field in a slab, charge in r²SCAN's bands or a semimetal's gap on the k-mesh. They aren't statistical, and leave out the method's own error."}, "search": ["the learned potential PET-MAD, with D3's dispersion, relaxed 32 placings, and has a work of separation of 4.42 J/m² for this one", "MgB₉N ends, before relaxing and in one cell of its face, in MgB₃, B₃ at 1.4 Å, N at 2.1 Å, B₃ at 2.4 Å", "Ti ends, before relaxing and in one cell of its face, in Ti, Ti at 0.4 Å, Ti at 2.2 Å, Ti at 2.6 Å"], "other_endings": [], "bonding": "shortest distance across 2.18 Å (Ti–B, the film's atom first); contacts within 1.17 times their covalent radii and 0.7 Å of both atoms' shortest: Ti–B 42.4 per nm² at 2.18–2.80 Å, Ti–Mg 10.3 per nm² at 2.77–3.12 Å", "structure": {"cell_A": [[5.476, 0.0, 0.0], [-2.738, 14.227, 0.0], [0.0, 0.0, 44.8]], "symbols": "Mg B B B B B B N B B B B B B N B B B B B B Mg Mg B B B B B B N B B B B B B N B B B B B B Mg Mg B B B B B B N B B B B B B N B B B B B B Mg Mg B B B B B B N B B B B B B N B B B B B B Mg Mg B B B B B B N B B B B B B N B B B B B B Mg Mg B B B B B B N B B B B B B N B B B B B B Mg Mg B B B B B B N B B B B B B N B B B B B B Mg Mg B B B B B B N B B B B B B N B B B B B B Mg Mg B B B B B B N B B B B B B N B B B B B B Mg Ti Ti Ti Ti Ti Ti Ti Ti Ti Ti Ti Ti Ti Ti Ti Ti Ti Ti Ti Ti Ti Ti Ti Ti Ti Ti Ti Ti Ti Ti Ti Ti Ti Ti Ti Ti Ti Ti Ti Ti Ti Ti Ti Ti Ti Ti Ti Ti Ti Ti Ti Ti Ti Ti Ti Ti Ti Ti Ti Ti", "substrate_atoms": 198, "positions_from_the_learned_potential_A": [[2.71, 4.75, 6.62], [3.55, 2.05, 6.71], [1.94, 2.05, 6.73], [2.74, 0.66, 6.73], [4.6, 2.66, 7.87], [0.87, 2.66, 7.87], [0.0, 4.17, 7.87], [2.74, 4.74, 8.68], [1.45, 4.0, 8.95], [4.03, 4.0, 8.95], [0.0, 1.49, 8.95], [4.02, 2.32, 9.57], [1.46, 2.32, 9.57], [2.74, 0.1, 9.57], [2.74, 1.58, 9.91], [0.88, 3.67, 10.62], [4.59, 3.67, 10.62], [0.0, 2.14, 10.62], [1.87, 4.24, 11.86], [3.61, 4.24, 11.86], [-0.0, 1.01, 11.86], [2.74, 1.58, 12.01], [-0.0, 3.16, 13.17], [0.87, 0.5, 13.31], [4.6, 0.5, 13.31], [2.74, 3.74, 13.31], [1.85, 1.07, 14.56], [3.62, 1.07, 14.56], [2.74, 2.6, 14.56], [-0.0, 3.16, 15.25], [4.19, 2.42, 15.59], [1.28, 2.42, 15.59], [-0.0, 4.64, 15.59], [1.28, 0.74, 16.24], [4.19, 0.74, 16.24], [2.74, 3.26, 16.24], [0.0, 0.0, 16.58], [3.62, 2.09, 17.26], [1.85, 2.09, 17.26], [2.74, 0.56, 17.26], [4.6, 2.66, 18.52], [0.87, 2.66, 18.52], [-0.0, 4.17, 18.52], [0.0, 0.0, 18.66], [2.74, 1.58, 19.82], [0.87, 3.66, 19.96], [4.6, 3.66, 19.96], [-0.0, 2.16, 19.96], [1.87, 4.24, 21.2], [3.62, 4.24, 21.2], [-0.01, 1.02, 21.23], [2.73, 1.58, 21.93], [1.44, 0.85, 22.28], [4.01, 0.84, 22.29], [2.74, 3.06, 22.27], [1.29, 3.9, 22.84], [4.2, 3.9, 22.85], [-0.02, 1.68, 22.9], [0.01, 3.17, 23.1], [0.85, 0.55, 24.0], [4.54, 0.51, 24.0], [2.75, 3.72, 23.94], [1.75, 1.16, 25.38], [3.57, 1.1, 25.4], [2.72, 2.63, 25.38], [0.14, 3.54, 25.07], [-0.03, 9.5, 6.62], [0.81, 6.79, 6.71], [-0.8, 6.79, 6.73], [0.0, 5.4, 6.73], [1.87, 7.4, 7.87], [3.61, 7.4, 7.87], [2.74, 8.91, 7.87], [0.0, 9.48, 8.68], [-1.29, 8.74, 8.95], [1.29, 8.74, 8.95], [2.74, 6.23, 8.95], [1.28, 7.06, 9.57], [-1.28, 7.06, 9.57], [0.0, 4.84, 9.57], [0.0, 6.32, 9.91], [3.62, 8.41, 10.62], [1.86, 8.41, 10.62], [2.74, 6.89, 10.62], [-0.87, 8.98, 11.86], [0.87, 8.98, 11.86], [2.74, 5.75, 11.86], [0.0, 6.32, 12.01], [2.74, 7.9, 13.17], [3.61, 5.25, 13.31], [1.87, 5.25, 13.31], [-0.0, 8.48, 13.31], [-0.89, 5.81, 14.56], [0.89, 5.81, 14.56], [-0.0, 7.35, 14.56], [2.74, 7.9, 15.25], [1.45, 7.16, 15.59], [4.02, 7.16, 15.59], [2.74, 9.39, 15.59], [4.02, 5.48, 16.24], [1.45, 5.48, 16.24], [0.0, 8.0, 16.24], [2.74, 4.74, 16.58], [0.89, 6.83, 17.26], [-0.89, 6.83, 17.26], [-0.0, 5.3, 17.26], [1.87, 7.4, 18.52], [3.61, 7.4, 18.52], [2.74, 8.91, 18.52], [2.74, 4.74, 18.66], [-0.0, 6.32, 19.82], [3.61, 8.41, 19.96], [1.87, 8.41, 19.96], [2.74, 6.9, 19.96], [-0.89, 8.97, 21.23], [0.88, 8.97, 21.21], [2.75, 5.76, 21.2], [0.01, 6.33, 21.91], [4.21, 5.59, 22.25], [1.3, 5.59, 22.23], [0.01, 7.8, 22.28], [-1.45, 8.64, 22.9], [1.47, 8.65, 22.86], [2.76, 6.43, 22.85], [2.75, 7.9, 23.16], [3.66, 5.27, 23.92], [1.87, 5.28, 23.9], [0.03, 8.45, 23.97], [-0.87, 5.88, 25.29], [0.91, 5.86, 25.16], [-0.02, 7.33, 25.4], [2.35, 8.07, 25.17], [5.45, 0.01, 6.62], [-1.93, 11.54, 6.71], [1.94, 11.54, 6.73], [2.74, 10.14, 6.73], [-0.87, 12.14, 7.87], [0.87, 12.14, 7.87], [0.0, 13.65, 7.87], [-2.74, 14.23, 8.68], [1.45, 13.48, 8.95], [-1.45, 13.48, 8.95], [0.0, 10.97, 8.95], [-1.45, 11.81, 9.57], [1.46, 11.81, 9.57], [2.74, 9.58, 9.57], [2.74, 11.07, 9.91], [0.88, 13.16, 10.62], [-0.88, 13.16, 10.62], [0.0, 11.63, 10.62], [1.87, 13.72, 11.86], [-1.87, 13.72, 11.86], [-0.0, 10.49, 11.86], [2.74, 11.07, 12.01], [-0.0, 12.65, 13.17], [0.87, 9.99, 13.31], [-0.87, 9.99, 13.31], [2.74, 13.22, 13.31], [1.85, 10.55, 14.56], [-1.85, 10.55, 14.56], [2.74, 12.09, 14.56], [-0.0, 12.65, 15.25], [-1.28, 11.91, 15.59], [1.28, 11.91, 15.59], [-0.0, 14.13, 15.59], [1.28, 10.23, 16.24], [-1.28, 10.23, 16.24], [2.74, 12.74, 16.24], [0.0, 9.48, 16.58], [-1.85, 11.58, 17.26], [1.85, 11.58, 17.26], [2.74, 10.04, 17.26], [-0.87, 12.14, 18.52], [0.87, 12.14, 18.52], [-0.0, 13.65, 18.52], [0.0, 9.48, 18.66], [2.74, 11.07, 19.82], [0.87, 13.15, 19.96], [-0.87, 13.15, 19.96], [-0.0, 11.64, 19.96], [1.85, 13.72, 21.22], [-1.87, 13.73, 21.22], [-0.0, 10.49, 21.21], [2.74, 11.07, 21.93], [1.46, 10.33, 22.25], [-1.46, 10.32, 22.27], [2.73, 12.54, 22.28], [1.28, 13.38, 22.87], [-1.29, 13.39, 22.86], [-0.01, 11.16, 22.86], [-0.01, 12.64, 23.08], [0.89, 10.03, 23.93], [-0.89, 10.0, 23.96], [2.74, 13.2, 23.99], [1.78, 10.61, 25.25], [-1.77, 10.61, 25.29], [2.86, 12.07, 25.33], [-0.1, 13.14, 24.99], [-1.23, 11.14, 38.18], [1.56, 11.94, 37.83], [0.21, 9.98, 36.16], [3.01, 10.83, 35.76], [1.18, 11.76, 33.91], [-1.51, 12.59, 33.56], [2.66, 10.67, 31.7], [-0.07, 11.47, 31.39], [-1.72, 12.43, 29.43], [1.21, 10.42, 29.36], [-0.41, 11.68, 27.28], [2.61, 14.13, 26.24], [-1.78, 13.99, 38.18], [3.75, 0.56, 37.83], [-0.34, 12.82, 36.16], [2.46, 13.67, 35.76], [3.37, 0.38, 33.91], [0.68, 1.21, 33.56], [2.11, 13.51, 31.7], [2.13, 0.11, 31.35], [0.2, 1.04, 29.36], [1.1, 13.19, 29.16], [2.43, 0.27, 27.43], [4.2, 2.4, 27.28], [0.41, 2.61, 38.18], [3.2, 3.4, 37.83], [1.85, 1.44, 36.16], [4.65, 2.29, 35.76], [2.82, 3.22, 33.91], [0.13, 4.06, 33.56], [4.3, 2.13, 31.7], [1.56, 2.99, 31.4], [-0.23, 3.86, 29.49], [2.97, 2.0, 29.47], [1.42, 2.79, 27.43], [2.81, 4.79, 26.04], [-0.13, 5.45, 38.18], [2.66, 6.25, 37.83], [1.31, 4.29, 36.16], [4.1, 5.13, 35.76], [2.27, 6.07, 33.91], [-0.42, 6.9, 33.56], [3.75, 4.98, 31.7], [1.12, 5.85, 31.32], [-0.78, 6.75, 29.7], [2.58, 4.99, 28.98], [0.36, 5.51, 27.26], [3.93, 7.22, 27.3], [-0.68, 8.3, 38.18], [2.11, 9.09, 37.83], [0.76, 7.13, 36.16], [3.56, 7.98, 35.76], [1.72, 8.91, 33.91], [-0.97, 9.75, 33.56], [3.21, 7.82, 31.7], [0.48, 8.68, 31.34], [-1.45, 9.47, 29.29], [1.57, 7.87, 28.65], [-0.03, 9.45, 26.15], [2.56, 10.61, 27.21]], "relaxed_positions_A": [[2.71, 4.75, 6.62], [3.55, 2.05, 6.71], [1.94, 2.05, 6.73], [2.74, 0.66, 6.73], [4.6, 2.66, 7.87], [0.87, 2.66, 7.87], [0.0, 4.17, 7.87], [2.74, 4.74, 8.68], [1.45, 4.0, 8.95], [4.03, 4.0, 8.95], [0.0, 1.49, 8.95], [4.02, 2.32, 9.57], [1.46, 2.32, 9.57], [2.74, 0.1, 9.57], [2.74, 1.58, 9.91], [0.88, 3.67, 10.62], [4.59, 3.67, 10.62], [0.0, 2.14, 10.62], [1.87, 4.24, 11.86], [3.61, 4.24, 11.86], [0.0, 1.01, 11.86], [2.74, 1.58, 12.01], [0.0, 3.16, 13.17], [0.87, 0.5, 13.31], [4.6, 0.5, 13.31], [2.74, 3.74, 13.31], [1.85, 1.07, 14.56], [3.62, 1.07, 14.56], [2.74, 2.6, 14.56], [0.0, 3.16, 15.25], [4.19, 2.42, 15.59], [1.28, 2.42, 15.59], [0.0, 4.64, 15.59], [1.28, 0.74, 16.24], [4.19, 0.74, 16.24], [2.74, 3.26, 16.24], [0.0, 0.0, 16.58], [3.62, 2.09, 17.26], [1.85, 2.09, 17.26], [2.74, 0.56, 17.26], [4.6, 2.66, 18.52], [0.87, 2.66, 18.52], [0.0, 4.17, 18.52], [0.0, 0.0, 18.66], [2.74, 1.58, 19.82], [0.87, 3.66, 19.96], [4.6, 3.66, 19.96], [0.0, 2.16, 19.96], [1.85, 4.24, 21.23], [3.62, 4.23, 21.23], [-0.0, 1.02, 21.23], [2.73, 1.58, 21.93], [1.45, 0.84, 22.28], [4.01, 0.84, 22.27], [2.73, 3.07, 22.27], [1.28, 3.92, 22.88], [4.19, 3.91, 22.89], [-0.01, 1.68, 22.89], [-0.01, 3.17, 23.13], [0.88, 0.53, 23.97], [4.56, 0.51, 23.96], [2.73, 3.72, 23.96], [1.85, 1.1, 25.39], [3.59, 1.07, 25.39], [2.74, 2.61, 25.37], [0.05, 3.26, 25.12], [-0.03, 9.5, 6.62], [0.81, 6.79, 6.71], [-0.8, 6.79, 6.73], [0.0, 5.4, 6.73], [1.87, 7.4, 7.87], [3.61, 7.4, 7.87], [2.74, 8.91, 7.87], [0.0, 9.48, 8.68], [-1.29, 8.74, 8.95], [1.29, 8.74, 8.95], [2.74, 6.23, 8.95], [1.28, 7.06, 9.57], [-1.28, 7.06, 9.57], [0.0, 4.84, 9.57], [0.0, 6.32, 9.91], [3.62, 8.41, 10.62], [1.86, 8.41, 10.62], [2.74, 6.89, 10.62], [-0.87, 8.98, 11.86], [0.87, 8.98, 11.86], [2.74, 5.75, 11.86], [0.0, 6.32, 12.01], [2.74, 7.9, 13.17], [3.61, 5.25, 13.31], [1.87, 5.25, 13.31], [0.0, 8.48, 13.31], [-0.89, 5.81, 14.56], [0.89, 5.81, 14.56], [0.0, 7.35, 14.56], [2.74, 7.9, 15.25], [1.45, 7.16, 15.59], [4.02, 7.16, 15.59], [2.74, 9.39, 15.59], [4.02, 5.48, 16.24], [1.45, 5.48, 16.24], [0.0, 8.0, 16.24], [2.74, 4.74, 16.58], [0.89, 6.83, 17.26], [-0.89, 6.83, 17.26], [0.0, 5.3, 17.26], [1.87, 7.4, 18.52], [3.61, 7.4, 18.52], [2.74, 8.91, 18.52], [2.74, 4.74, 18.66], [0.0, 6.32, 19.82], [3.61, 8.41, 19.96], [1.87, 8.41, 19.96], [2.74, 6.9, 19.96], [-0.88, 8.97, 21.21], [0.88, 8.98, 21.2], [2.74, 5.76, 21.22], [0.0, 6.33, 21.91], [4.2, 5.59, 22.26], [1.28, 5.59, 22.26], [0.0, 7.8, 22.24], [-1.45, 8.65, 22.87], [1.46, 8.65, 22.84], [2.74, 6.43, 22.87], [2.74, 7.92, 23.14], [3.64, 5.29, 23.96], [1.84, 5.29, 23.95], [0.03, 8.46, 23.91], [-0.9, 5.86, 25.38], [0.85, 5.82, 25.38], [-0.02, 7.36, 25.36], [2.48, 7.77, 25.14], [5.45, 0.01, 6.62], [-1.93, 11.54, 6.71], [1.94, 11.54, 6.73], [2.74, 10.14, 6.73], [-0.87, 12.14, 7.87], [0.87, 12.14, 7.87], [0.0, 13.65, 7.87], [-2.74, 14.23, 8.68], [1.45, 13.48, 8.95], [-1.45, 13.48, 8.95], [0.0, 10.97, 8.95], [-1.45, 11.81, 9.57], [1.46, 11.81, 9.57], [2.74, 9.58, 9.57], [2.74, 11.07, 9.91], [0.88, 13.16, 10.62], [-0.88, 13.16, 10.62], [0.0, 11.63, 10.62], [1.87, 13.72, 11.86], [-1.87, 13.72, 11.86], [0.0, 10.49, 11.86], [2.74, 11.07, 12.01], [0.0, 12.65, 13.17], [0.87, 9.99, 13.31], [-0.87, 9.99, 13.31], [2.74, 13.22, 13.31], [1.85, 10.55, 14.56], [-1.85, 10.55, 14.56], [2.74, 12.09, 14.56], [0.0, 12.65, 15.25], [-1.28, 11.91, 15.59], [1.28, 11.91, 15.59], [0.0, 14.13, 15.59], [1.28, 10.23, 16.24], [-1.28, 10.23, 16.24], [2.74, 12.74, 16.24], [0.0, 9.48, 16.58], [-1.85, 11.58, 17.26], [1.85, 11.58, 17.26], [2.74, 10.04, 17.26], [-0.87, 12.14, 18.52], [0.87, 12.14, 18.52], [0.0, 13.65, 18.52], [0.0, 9.48, 18.66], [2.74, 11.07, 19.82], [0.87, 13.15, 19.96], [-0.87, 13.15, 19.96], [0.0, 11.64, 19.96], [1.85, 13.72, 21.23], [-1.85, 13.72, 21.24], [-0.0, 10.5, 21.2], [2.74, 11.07, 21.9], [1.46, 10.33, 22.21], [-1.45, 10.33, 22.23], [2.74, 12.54, 22.27], [1.28, 13.39, 22.88], [-1.29, 13.38, 22.92], [-0.0, 11.17, 22.84], [-0.0, 12.64, 23.16], [0.91, 10.02, 23.86], [-0.88, 10.01, 23.89], [2.73, 13.17, 23.98], [1.93, 10.5, 25.17], [-1.77, 10.59, 25.27], [2.8, 12.05, 25.45], [0.39, 12.62, 25.15], [-1.43, 10.74, 38.19], [1.36, 11.53, 37.84], [0.01, 9.57, 36.17], [2.81, 10.42, 35.77], [0.97, 11.35, 33.91], [-1.72, 12.19, 33.57], [2.46, 10.26, 31.71], [-0.26, 10.99, 31.39], [-1.66, 12.17, 29.64], [0.61, 9.77, 29.0], [-1.19, 11.66, 27.22], [2.73, 14.27, 26.1], [-1.98, 13.58, 38.19], [3.55, 0.15, 37.84], [-0.54, 12.41, 36.17], [2.26, 13.26, 35.77], [3.16, -0.03, 33.91], [0.48, 0.8, 33.57], [1.91, 13.11, 31.71], [1.91, -0.25, 31.44], [0.02, 0.51, 29.27], [1.48, 12.29, 28.06], [2.47, -0.01, 27.37], [4.08, 2.35, 27.3], [0.21, 2.2, 38.19], [3.0, 3.0, 37.84], [1.65, 1.03, 36.17], [4.45, 1.88, 35.77], [2.62, 2.81, 33.91], [-0.07, 3.65, 33.57], [4.1, 1.72, 31.71], [1.39, 2.55, 31.39], [-0.36, 3.41, 29.61], [2.81, 1.46, 29.48], [1.34, 2.46, 27.45], [2.76, 4.78, 26.14], [-0.34, 5.05, 38.19], [2.45, 5.84, 37.84], [1.1, 3.88, 36.17], [3.9, 4.73, 35.77], [2.07, 5.66, 33.91], [-0.62, 6.49, 33.57], [3.55, 4.57, 31.71], [0.91, 5.39, 31.34], [-0.89, 6.34, 29.65], [2.45, 4.51, 29.08], [0.07, 4.91, 27.34], [4.21, 7.36, 27.27], [-0.88, 7.89, 38.19], [1.91, 8.69, 37.84], [0.56, 6.72, 36.17], [3.35, 7.57, 35.77], [1.52, 8.51, 33.91], [-1.17, 9.34, 33.57], [3.0, 7.41, 31.71], [0.22, 8.28, 31.33], [-1.92, 9.11, 29.53], [1.47, 7.23, 27.9], [0.05, 9.48, 25.99], [2.53, 9.85, 27.16]], "largest_force_eV_per_A": 0.062}, "notes_on_the_results": {"warnings": ["The slab of MgB₉N carries a field, by which its levels are put 0.50 eV lower at the interface than in its middle. The values are less sure for that.", "Alone, the slab of MgB₉N has states deep in its gap, as a face that isn't fully reconstructed does. Its bare levels, the dipole and the work may therefore be far from a real surface's, and so may the line-up where the crystals hardly bond.", "The joined cell has rearranged, moving an atom of Ti in Ti by 2.7 Å, and another search could end elsewhere."]}, "run_times": ["structure search with the learned potential PET-MAD and D3 (258 atoms): 1,209 s on 16 vCPUs (AMD EPYC).", "r²SCAN+rVV10 potentials and edges of a bulk crystal in our DFT code (22 atoms): 4 s on 16 vCPUs (AMD EPYC).", "HSE06 band edges of a bulk crystal in our DFT code (22 atoms): 10 s on 16 vCPUs (Intel Xeon).", "r²SCAN+rVV10 relaxation of a slab in our DFT code, 4 runs (60 to 258 atoms): 254 to 3,617 s each on 16 vCPUs (AMD EPYC).", "r²SCAN+rVV10 single point of a slab in our DFT code, 3 runs (60 to 258 atoms): 60 to 502 s each on 16 vCPUs (AMD EPYC, Intel Xeon)."]}